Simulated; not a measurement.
{"formula": "YZn3N3", "space_group": "P6_3/mmc", "property": "Raman spectrum", "method": {"name": "harmonic modes at Γ, from force constants, Born charges and Raman tensors by perturbation theory in r²SCAN, with Placzek's formula for a powder's areas at 532 nm and 300 K, off resonance", "program": "The DFT code, with our own scripts for the modes, their symmetries and their areas", "known_error": "In our tests on 40 insulators, half of 110 measured Raman lines were met within 1.4%, and nine in ten within 7%; the line of largest area was the one that is measured strongest in 8 of 10 crystals (whose spectra we took from memory), and no efficiency was set against a measured one."}, "notes": ["Strongest means of largest area. Widths aren't calculated, and a narrow line may stand taller.", "Only a few kinds of bond are examined in naming a mode's motion, so it may also stretch others."], "caution": "Some of these results are doubtful; see the notes after them.", "values": {"lines_allowed_by_symmetry": 8, "strongest_line_cm-1": 504, "strongest_line_percent_of_area": 60, "strongest_line_efficiency_1e-9_per_cm_per_sr": 1100, "total_efficiency_1e-9_per_cm_per_sr": 1800, "lines": [{"frequency_cm-1": 66, "symmetry": "E2g", "area_percent_of_strongest": "<1", "kinetic_energy_and_motion": "Zn 87%"}, {"frequency_cm-1": 110, "symmetry": "E1g", "area_percent_of_strongest": 4, "kinetic_energy_and_motion": "Zn 98%"}, {"frequency_cm-1": 113, "symmetry": "E2g", "area_percent_of_strongest": 27, "kinetic_energy_and_motion": "Zn 94%"}, {"frequency_cm-1": 241, "symmetry": "A1g", "area_percent_of_strongest": 12, "kinetic_energy_and_motion": "Zn 96%"}, {"frequency_cm-1": 399, "symmetry": "E2g", "area_percent_of_strongest": "<1", "kinetic_energy_and_motion": "N 98%; stretches Zn–N"}, {"frequency_cm-1": 400, "symmetry": "E1g", "area_percent_of_strongest": 7, "kinetic_energy_and_motion": "N 98%; stretches Zn–N"}, {"frequency_cm-1": 504, "symmetry": "E2g", "area_percent_of_strongest": 100, "kinetic_energy_and_motion": "N 83%, Zn 17%; stretches Zn–N"}, {"frequency_cm-1": 520, "symmetry": "A1g", "area_percent_of_strongest": 17, "kinetic_energy_and_motion": "N 96%"}], "optical_modes_by_where_symmetry_allows_them": {"Raman": "2A1g + 2E1g + 4E2g", "infrared": "4A2u + 4E1u", "neither Raman nor infrared": "4B1g + 3B2u + 3E2u"}, "mean_electronic_permittivity": 7.42}, "structure": {"cell": {"a": 3.4, "c": 17.219}, "sites": [["Y", "2a", 0, 0, 0], ["Zn", "2c", "1/3", "2/3", 0.25], ["Zn", "4f", "1/3", "2/3", 0.6329], ["N", "2d", "1/3", "2/3", 0.75], ["N", "4f", "1/3", "2/3", 0.0802]], "relaxed_in": "r²SCAN", "starting_structure": "a guess, made by putting other elements into a structure that a learned potential had relaxed, and scaling its cell"}, "ground_state": {"method": "r²SCAN", "program": "dft", "energy_above_hull_meV_per_atom": 0, "magnetic_order": "none"}, "notes_on_the_results": {"notes": ["For the three strongest lines, the sites with at least 15% of the kinetic energy are: N1 (83%) and Zn1 (17%) in the E2g line at 504 cm⁻¹; Zn2 (75%) and Zn1 (20%) in the E2g line at 113 cm⁻¹; N2 (96%) in the A1g line at 520 cm⁻¹. An element's sites are numbered in the structure's order.", "With a least direct gap of only 0.94 eV in r²SCAN, the Raman strengths are rough, and in our test a gap of 1.2 eV gave ZnO the wrong strongest line. They grow fast as a gap narrows, so any error in the gap shows in them, and a laser of 2.33 eV that is near the real gap, or above it, gives other strengths, by resonance.", "A separate calculation of its harmonic spectrum, by frozen waves, found no imaginary mode at its own wavevectors.", "The remaining notes are on the crystal's structure and ground state.", "At its size, the gap in r²SCAN is typically 20 to 40% too narrow, by our tests, and can be under half the real one."]}, "run_times": {"this_property": ["r²SCAN DFPT Γ-point phonons, permittivity and Born charges with their ground state (14 atoms, 162 k-points, 507-point k-mesh for the density and further k-points of its own for the field's response): 88 s on 16 vCPUs (AMD EPYC).", "r²SCAN DFPT Raman tensors and χ⁽²⁾ with their ground state (14 atoms, 98 k-points, 1,024-point k-mesh for the density and further k-points of its own for the field's response): 6.9 min on 16 vCPUs (AMD EPYC).", "Together these used 2.2 vCPU-hours."]}}